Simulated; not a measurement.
{"material": "R-3m As(0001) on P6₃/m Si₃N₄(0001)", "family": "metals on semiconductors and insulators", "design": {"substrate": "Si3N4", "film": "As", "fit": 1}, "method": "One abrupt interface between two stoichiometric slabs in vacuum, at 0 K, with the film strained to the substrate. Indices are on the axes of each space group's standard setting. Each crystal was relaxed beforehand in r²SCAN+rVV10 in VASP. The learned potential PET-MAD ranked its faces and endings, and with D3 chose the arrangement, and but for magnetic metals and some other magnets set the film's thinning and inner displacements and each slab's far face, which DFT holds as they are. r²SCAN+rVV10 in our DFT code (PAW, 480 eV, dipole correction) relaxed up to 6 Å on each side of the interface, and the same atoms of each slab alone, for up to three pairs of endings. The values are those of the pair with the highest work of separation less the cost of its two cuts, which is the potential's less what the bare slabs gain in DFT. Band edges are those of the unstrained bulk crystals in HSE06, plus any spin–orbit shift from r²SCAN in VASP, lined up by the atoms' potentials in each slab's middle, and followed to the interface along any field there.", "check_against_measurements": {"summary": "The barriers were compared with published measurements on 249 pairs, whatever face was measured and with a pair's two barriers related by its measured gap, and were 0.45 eV off for electrons and 0.53 for holes (root mean square), with the largest misses on wide gaps. Their differences between two substrates under one metal beat predicting none, though for electrons only narrowly without the gaps of over 5 eV, but those between two metals on one substrate didn't: they were 0.44 eV off against 0.38, though 70% of those measured at 0.2 eV or more had the right sign. The works were compared with those of 62 pairs, mostly from liquid drops on ceramics or glass and then raised by 28% (the median by which the solid metals' calculated surface energies exceed their liquids' measured surface tensions), and were 0.76 J/m² too high on average, most of all on nitrides, SiC and diamond, and their differences were worse than predicting none (1.04 against 0.54 J/m²). The dipole is unchecked. Where two metals' barriers were calculated to differ by 0.65 eV or more, the measured difference was typically a third of that, so a ranking of metals is the calculation's, and may not hold in real contacts. The 25 electron barriers that were calculated at 0.6 eV or less, with 1.5 eV or more for holes, were 0.5 eV too low on average. About a fifth of the library was added after this comparison: most of its magnets, ordered alloys and semimetals, every crystal of over 24 atoms, and those with Pr, Nd or a noble gas. Eleven electron barriers with those metals, seven of them Cr's, were then 0.77 eV off, or 0.43 without Cr on BN, which was 2.2 eV too low. Three more were stopped unfinished.", "properties": {"electron barrier": {"bar": "missed, with an error in a change of substrate of 0.63 eV, against a bar of 0.40 and 1.31 for predicting no change", "least_change_taken_as_resolved": "0.65 eV"}, "hole barrier": {"bar": "missed, with an error in a change of substrate of 0.80 eV, against a bar of 0.40 and 1.71 for predicting no change", "least_change_taken_as_resolved": "0.8 eV"}}, "failed": {"a barrier's change between two metals on one substrate": "an error of 0.44 eV, against a bar of 0.40 and 0.38 for predicting no change", "work of separation": "an error in a change of 1.04 J/m², against a bar of 0.45 and 0.54 for predicting no change"}}, "known_limit": "Against measurements of liquid metals on crystals with a gap, this method's works of separation did worse than predicting no change. They are those of ideal, clean faces, and can be many times the measured ones, above all on diamond, SiC and nitrides.", "warnings": ["Nothing tests how far the two crystals would react in time, or whether this interface could be grown. Other faces, endings or oxygen contents can give very different values."], "caution": "Some of these results are doubtful; see the notes after them.", "substrate": {"formula": "Si3N4", "space_group": "P6_3/m", "lattice_lengths_A": [7.597, 7.597, 2.903], "face": "(0001)", "cells_in_the_ending": 1, "outer_planes_before_relaxing": "Si₃N₄, Si₃N₄ at 1.5 Å, Si₃N₄ at 2.9 Å", "on_the_relaxed_bare_face": "each element's outermost atom lies at a depth of 0.0 Å for N and 0.5 Å for Si", "hse06_gap_eV": 5.79, "r2scan_rvv10_gap_without_spin_orbit_coupling_eV": 4.97, "spin_orbit_coupling_included": false, "bare_ionisation_energy_eV": 6.82, "bare_electron_affinity_eV": 1.03}, "film": {"formula": "As", "space_group": "R-3m", "lattice_lengths_A": [3.765, 3.765, 10.711], "face": "(0001)", "cells_in_the_ending": 1, "outer_planes_before_relaxing": "As, As at 1.3 Å", "note": "The lattice lengths are the unstrained crystal's, and the bare levels the strained film's.", "bare_work_function_eV": 4.51}, "fit": "4 cells of As(0001) on 1 of Si₃N₄(0001), with [2-1-10] along [11-20], in 50.0 Å² and 123 atoms; the film is strained by +0.9% and +0.9% in the plane and −1.7% along its normal", "values": {"electron_barrier_eV": 4.38, "hole_barrier_eV": 1.41, "work_of_separation_J_per_m2": 0.93, "shortest_distance_across_A": 1.9, "interface_dipole_eV": -0.9}, "standard_errors": {}, "definitions": {"electron_barrier_eV": "The substrate's conduction edge less the Fermi level.", "hole_barrier_eV": "The Fermi level less the substrate's valence edge.", "work_of_separation_J_per_m2": "The energy to part the interface into two relaxed slabs, with the film still strained.", "shortest_distance_across_A": "The shortest distance between an atom of the substrate and one of the film.", "interface_dipole_eV": "How far joining raises the film's levels against the substrate's, from where a common vacuum level puts them."}, "search": ["the learned potential PET-MAD, with D3's dispersion, relaxed 32 placings, and has a work of separation of 0.98 J/m² for this one", "Si₃N₄ ends, before relaxing and in one cell of its face, in Si₃N₄, Si₃N₄ at 1.5 Å, Si₃N₄ at 2.9 Å", "As ends, before relaxing and in one cell of its face, in As, As at 1.3 Å"], "other_endings": [], "bonding": "shortest distance across 1.90 Å (As–N, the film's atom first); contacts within 1.17 times their covalent radii and 0.7 Å of both atoms' shortest: As–N 4.0 per nm² at 1.90–1.95 Å, As–Si 6.0 per nm² at 2.42–2.57 Å", "structure": {"cell_A": [[7.597, 0.0, 0.0], [-3.799, 6.579, 0.0], [0.0, 0.0, 44.8]], "symbols": "Si Si Si N N N N Si Si Si N N N N Si Si Si N N N N Si Si Si N N N N Si Si Si N N N N Si Si Si N N N N Si Si Si N N N N Si Si Si N N N N Si Si Si N N N N Si Si Si N N N N Si Si Si N N N N Si Si Si N N N N Si Si Si N N N N As As As As As As As As As As As As As As As As As As As As As As As As As As As As As As As As", "substrate_atoms": 91, "positions_from_the_learned_potential_A": [[0.04, 2.71, 7.08], [-1.48, 5.19, 7.08], [1.43, 5.27, 7.08], [-0.0, 4.39, 6.61], [1.41, 1.93, 6.81], [4.76, 4.4, 6.81], [5.22, 0.26, 6.81], [3.98, 3.91, 8.21], [5.19, 1.18, 8.21], [2.23, 1.5, 8.21], [3.8, 2.19, 8.27], [2.34, 4.55, 8.31], [-1.04, 2.27, 8.31], [-1.32, 6.34, 8.31], [-0.19, 2.65, 9.78], [-1.41, 5.41, 9.78], [1.59, 5.1, 9.78], [-0.0, 4.39, 9.73], [1.38, 1.91, 9.73], [4.76, 4.43, 9.73], [5.25, 0.24, 9.73], [4.01, 3.91, 11.19], [5.18, 1.16, 11.19], [2.21, 1.52, 11.19], [3.8, 2.19, 11.2], [2.42, 4.6, 11.21], [-1.02, 2.19, 11.21], [-1.39, 6.37, 11.21], [-0.22, 2.67, 12.65], [-1.38, 5.43, 12.65], [1.59, 5.06, 12.65], [-0.0, 4.39, 12.65], [1.37, 1.97, 12.65], [4.82, 4.41, 12.65], [5.2, 0.2, 12.65], [4.01, 3.91, 14.1], [5.18, 1.15, 14.1], [2.21, 1.52, 14.1], [3.8, 2.19, 14.1], [2.43, 4.61, 14.1], [-1.02, 2.17, 14.1], [-1.41, 6.38, 14.1], [-0.22, 2.67, 15.55], [-1.38, 5.43, 15.55], [1.59, 5.06, 15.55], [-0.0, 4.39, 15.55], [1.37, 1.97, 15.55], [4.82, 4.41, 15.55], [5.2, 0.2, 15.55], [4.01, 3.91, 17.0], [5.18, 1.15, 17.0], [2.21, 1.52, 17.0], [3.8, 2.19, 17.0], [2.43, 4.61, 17.0], [-1.02, 2.17, 17.0], [-1.41, 6.38, 17.0], [-0.22, 2.67, 18.46], [-1.38, 5.43, 18.46], [1.59, 5.06, 18.46], [-0.0, 4.39, 18.46], [1.37, 1.97, 18.46], [4.82, 4.41, 18.46], [5.2, 0.2, 18.46], [4.01, 3.91, 19.9], [5.18, 1.15, 19.91], [2.21, 1.52, 19.9], [3.8, 2.19, 19.92], [2.43, 4.61, 19.91], [-1.02, 2.18, 19.9], [-1.4, 6.37, 19.9], [-0.21, 2.67, 21.34], [-1.37, 5.41, 21.33], [1.6, 5.08, 21.37], [0.02, 4.38, 21.36], [1.37, 1.95, 21.35], [4.82, 4.4, 21.35], [5.21, 0.22, 21.35], [4.02, 3.91, 22.82], [5.16, 1.14, 22.85], [2.21, 1.5, 22.8], [3.78, 2.21, 22.88], [2.44, 4.6, 22.82], [-1.05, 2.2, 22.77], [-1.34, 6.38, 22.76], [-0.21, 2.65, 24.19], [-1.27, 5.43, 24.21], [1.62, 5.18, 24.27], [0.07, 4.33, 24.27], [1.29, 1.87, 24.22], [4.93, 4.42, 24.19], [5.18, 0.23, 24.24], [6.65, 0.06, 38.19], [-0.95, 2.25, 36.91], [-0.95, 4.44, 34.67], [6.65, 0.05, 33.4], [-0.95, 2.24, 31.16], [-1.0, 4.43, 29.83], [6.57, 0.07, 27.81], [-1.11, 2.2, 26.45], [0.95, 3.35, 38.19], [0.95, 5.54, 36.91], [4.75, 1.15, 34.67], [0.95, 3.34, 33.4], [0.95, 5.53, 31.16], [4.82, 1.1, 29.83], [0.98, 3.1, 27.54], [1.01, 5.43, 26.69], [2.85, 0.06, 38.19], [2.85, 2.25, 36.91], [2.85, 4.44, 34.67], [2.85, 0.05, 33.4], [2.85, 2.24, 31.16], [2.85, 4.43, 29.92], [-1.44, 6.33, 26.42], [2.48, 2.17, 25.73], [4.75, 3.35, 38.19], [-2.85, 5.54, 36.91], [0.95, 1.15, 34.67], [4.75, 3.34, 33.4], [-2.85, 5.53, 31.16], [0.98, 1.15, 29.9], [4.56, 3.31, 27.49], [3.91, 4.99, 25.7]], "relaxed_positions_A": [[0.04, 2.71, 7.08], [-1.48, 5.19, 7.08], [1.43, 5.27, 7.08], [-0.0, 4.39, 6.61], [1.41, 1.93, 6.81], [4.76, 4.4, 6.81], [5.22, 0.26, 6.81], [3.98, 3.91, 8.21], [5.19, 1.18, 8.21], [2.23, 1.5, 8.21], [3.8, 2.19, 8.27], [2.34, 4.55, 8.31], [-1.04, 2.27, 8.31], [-1.32, 6.34, 8.31], [-0.19, 2.65, 9.78], [-1.41, 5.41, 9.78], [1.59, 5.1, 9.78], [-0.0, 4.39, 9.73], [1.38, 1.91, 9.73], [4.76, 4.43, 9.73], [5.25, 0.24, 9.73], [4.01, 3.91, 11.19], [5.18, 1.16, 11.19], [2.21, 1.52, 11.19], [3.8, 2.19, 11.2], [2.42, 4.6, 11.21], [-1.02, 2.19, 11.21], [-1.39, 6.37, 11.21], [-0.22, 2.67, 12.65], [-1.38, 5.43, 12.65], [1.59, 5.06, 12.65], [0.0, 4.39, 12.65], [1.37, 1.97, 12.65], [4.82, 4.41, 12.65], [5.2, 0.2, 12.65], [4.01, 3.91, 14.1], [5.18, 1.15, 14.1], [2.21, 1.52, 14.1], [3.8, 2.19, 14.1], [2.43, 4.61, 14.1], [-1.02, 2.17, 14.1], [-1.41, 6.38, 14.1], [-0.22, 2.67, 15.55], [-1.38, 5.43, 15.55], [1.59, 5.06, 15.55], [0.0, 4.39, 15.55], [1.37, 1.97, 15.55], [4.82, 4.41, 15.55], [5.2, 0.2, 15.55], [4.01, 3.91, 17.0], [5.18, 1.15, 17.0], [2.21, 1.52, 17.0], [3.8, 2.19, 17.0], [2.43, 4.61, 17.0], [-1.02, 2.17, 17.0], [-1.41, 6.38, 17.0], [-0.22, 2.67, 18.46], [-1.38, 5.43, 18.46], [1.59, 5.06, 18.46], [0.0, 4.39, 18.46], [1.37, 1.97, 18.46], [4.82, 4.41, 18.46], [5.2, 0.2, 18.46], [4.01, 3.91, 19.91], [5.18, 1.15, 19.91], [2.21, 1.52, 19.91], [3.8, 2.19, 19.92], [2.43, 4.61, 19.91], [-1.02, 2.18, 19.9], [-1.4, 6.37, 19.9], [-0.21, 2.67, 21.35], [-1.37, 5.41, 21.34], [1.6, 5.08, 21.37], [0.02, 4.38, 21.37], [1.37, 1.95, 21.36], [4.83, 4.4, 21.36], [5.21, 0.22, 21.36], [4.02, 3.9, 22.82], [5.17, 1.14, 22.87], [2.21, 1.5, 22.81], [3.78, 2.2, 22.9], [2.44, 4.6, 22.82], [-1.05, 2.2, 22.79], [-1.34, 6.37, 22.78], [-0.21, 2.65, 24.21], [-1.27, 5.42, 24.22], [1.63, 5.18, 24.27], [0.07, 4.34, 24.29], [1.3, 1.88, 24.25], [4.91, 4.44, 24.21], [5.2, 0.23, 24.25], [6.62, 0.05, 38.26], [-0.97, 2.25, 36.97], [-0.97, 4.43, 34.73], [6.63, 0.05, 33.47], [-0.97, 2.24, 31.22], [-1.0, 4.43, 29.9], [6.51, 0.03, 27.82], [-1.16, 2.19, 26.46], [0.93, 3.34, 38.26], [0.93, 5.54, 36.97], [4.73, 1.15, 34.73], [0.93, 3.34, 33.47], [0.93, 5.53, 31.22], [4.77, 1.12, 29.89], [0.92, 3.08, 27.6], [0.94, 5.42, 26.74], [2.83, 0.05, 38.26], [2.83, 2.25, 36.97], [2.83, 4.43, 34.73], [2.83, 0.05, 33.47], [2.83, 2.24, 31.22], [2.83, 4.44, 29.99], [-1.45, 6.33, 26.45], [2.48, 2.17, 25.78], [4.73, 3.34, 38.26], [-2.87, 5.54, 36.97], [0.93, 1.15, 34.73], [4.73, 3.34, 33.47], [-2.87, 5.53, 31.22], [0.95, 1.15, 29.96], [4.55, 3.36, 27.51], [3.87, 5.0, 25.7]], "largest_force_eV_per_A": 0.04}, "notes_on_the_results": {"warnings": ["As has few states at its Fermi level, which its faces, strain or doping can therefore move, and it's calculated without spin–orbit coupling.", "The joined cell has rearranged, moving an atom of As in As by 1.4 Å, and another search could end elsewhere."]}, "run_times": ["structure search with the learned potential PET-MAD and D3 (123 atoms): 433 s on 16 vCPUs (AMD EPYC).", "r²SCAN+rVV10 potentials and edges of a bulk crystal in our DFT code (14 atoms): 7 s on 16 vCPUs (AMD EPYC).", "HSE06 band edges of a bulk crystal in our DFT code (14 atoms): 12 s on 16 vCPUs (AMD EPYC).", "r²SCAN+rVV10 relaxation of a slab in our DFT code, 3 runs (32 to 123 atoms): 48 to 772 s each on 16 vCPUs (AMD EPYC, Intel Xeon).", "r²SCAN+rVV10 single point of a slab in our DFT code (123 atoms): 368 s on 60 vCPUs (Intel Xeon).", "r²SCAN+rVV10 single point of a slab in our DFT code, 2 runs (32 to 91 atoms): 85 to 156 s each on 16 vCPUs (AMD EPYC, Intel Xeon)."]}